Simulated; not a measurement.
{"material": "Fm-3m NiSi₂(111) on Cmcm BaZnOS(001)", "family": "metals on semiconductors and insulators", "design": {"substrate": "BaZnOS", "film": "NiSi2", "fit": 1}, "method": "One abrupt interface between two stoichiometric slabs in vacuum, at 0 K, with the film strained to the substrate. Indices are on the axes of each space group's standard setting. Each crystal was relaxed beforehand in r²SCAN+rVV10 in VASP. The learned potential PET-MAD ranked its faces and endings, and with D3 chose the arrangement, and but for magnetic metals and some other magnets set the film's thinning and inner displacements and each slab's far face, which DFT holds as they are. r²SCAN+rVV10 in our DFT code (PAW, 480 eV, dipole correction) relaxed up to 6 Å on each side of the interface, and the same atoms of each slab alone, for up to three pairs of endings. The values are those of the pair with the highest work of separation less the cost of its two cuts, which is the potential's less what the bare slabs gain in DFT. Band edges are those of the unstrained bulk crystals in HSE06, plus any spin–orbit shift from r²SCAN in VASP, lined up by the atoms' potentials in each slab's middle, and followed to the interface along any field there.", "check_against_measurements": {"summary": "The barriers were compared with published measurements on 249 pairs, whatever face was measured and with a pair's two barriers related by its measured gap, and were 0.45 eV off for electrons and 0.53 for holes (root mean square), with the largest misses on wide gaps. Their differences between two substrates under one metal beat predicting none, though for electrons only narrowly without the gaps of over 5 eV, but those between two metals on one substrate didn't: they were 0.44 eV off against 0.38, though 70% of those measured at 0.2 eV or more had the right sign. The works were compared with those of 62 pairs, mostly from liquid drops on ceramics or glass and then raised by 28% (the median by which the solid metals' calculated surface energies exceed their liquids' measured surface tensions), and were 0.76 J/m² too high on average, most of all on nitrides, SiC and diamond, and their differences were worse than predicting none (1.04 against 0.54 J/m²). The dipole is unchecked. Where two metals' barriers were calculated to differ by 0.65 eV or more, the measured difference was typically a third of that, so a ranking of metals is the calculation's, and may not hold in real contacts. The 25 electron barriers that were calculated at 0.6 eV or less, with 1.5 eV or more for holes, were 0.5 eV too low on average. About a fifth of the library was added after this comparison: most of its magnets, ordered alloys and semimetals, every crystal of over 24 atoms, and those with Pr, Nd or a noble gas. Eleven electron barriers with those metals, seven of them Cr's, were then 0.77 eV off, or 0.43 without Cr on BN, which was 2.2 eV too low. Three more were stopped unfinished.", "properties": {"electron barrier": {"bar": "missed, with an error in a change of substrate of 0.63 eV, against a bar of 0.40 and 1.31 for predicting no change", "least_change_taken_as_resolved": "0.65 eV"}, "hole barrier": {"bar": "missed, with an error in a change of substrate of 0.80 eV, against a bar of 0.40 and 1.71 for predicting no change", "least_change_taken_as_resolved": "0.8 eV"}}, "failed": {"a barrier's change between two metals on one substrate": "an error of 0.44 eV, against a bar of 0.40 and 0.38 for predicting no change", "work of separation": "an error in a change of 1.04 J/m², against a bar of 0.45 and 0.54 for predicting no change"}}, "known_limit": "Against measurements of liquid metals on crystals with a gap, this method's works of separation did worse than predicting no change. They are those of ideal, clean faces, and can be many times the measured ones, above all on diamond, SiC and nitrides. Our DFT code often warns that a k-mesh, which is shifted off Γ, lacks the crystal's symmetry. For 107 bulk crystals with that warning, the HSE06 gaps were within 0.1 eV of VASP's. Its effect on the slabs is untested.", "warnings": ["Nothing tests how far the two crystals would react in time, or whether this interface could be grown. Other faces, endings or oxygen contents can give very different values."], "caution": "Some of these results are doubtful; see the notes after them.", "substrate": {"formula": "BaZnOS", "space_group": "Cmcm", "lattice_lengths_A": [3.932, 12.838, 6.094], "face": "(001)", "cells_in_the_ending": 2, "outer_planes_before_relaxing": "BaZnS, O₂ at 1.5 Å", "on_the_relaxed_bare_face": "each element's outermost atom lies at a depth of 0.0 Å for S, 0.6 Å for Ba, 0.6 Å for Zn and 1.7 Å for O", "hse06_gap_eV": 3.38, "r2scan_rvv10_gap_without_spin_orbit_coupling_eV": 2.62, "spin_orbit_coupling_included": true, "bare_ionisation_energy_eV": 4.81, "bare_electron_affinity_eV": 1.43}, "film": {"formula": "NiSi2", "space_group": "Fm-3m", "lattice_lengths_A": [5.375, 5.375, 5.375], "face": "(111)", "cells_in_the_ending": 1, "outer_planes_before_relaxing": "Si, Ni at 0.8 Å, Si at 1.6 Å", "on_the_relaxed_bare_face": "each element's outermost atom lies at a depth of 0.0 Å for Si and 0.7 Å for Ni", "note": "The lattice lengths are the unstrained crystal's, and the bare levels the strained film's.", "bare_work_function_eV": 4.7}, "fit": "4 cells of NiSi₂(111) on 2 of BaZnOS(001), with [10-1] along [100], in 50.5 Å² and 96 atoms; the film is strained by +3.5% and −2.5% in the plane and −0.1% along its normal", "values": {"electron_barrier_eV": 2.5, "hole_barrier_eV": 0.87, "work_of_separation_J_per_m2": 0.77, "shortest_distance_across_A": 2.17, "interface_dipole_eV": 0.76}, "standard_errors": {}, "definitions": {"electron_barrier_eV": "The substrate's conduction edge less the Fermi level.", "hole_barrier_eV": "The Fermi level less the substrate's valence edge.", "work_of_separation_J_per_m2": "The energy to part the interface into two relaxed slabs, with the film still strained.", "shortest_distance_across_A": "The shortest distance between an atom of the substrate and one of the film.", "interface_dipole_eV": "How far joining raises the film's levels against the substrate's, from where a common vacuum level puts them."}, "search": ["the learned potential PET-MAD, with D3's dispersion, relaxed 32 placings, and has a work of separation of 0.90 J/m² for this one", "BaZnOS(001) is made neutral by a partly filled outer plane, and ends, before relaxing and in 2 cells of its face, in BaZnS, O₂ at 1.5 Å", "NiSi₂ ends, before relaxing and in one cell of its face, in Si, Ni at 0.8 Å, Si at 1.6 Å"], "other_endings": [], "bonding": "shortest distance across 2.17 Å (Si–S, the film's atom first); contacts within 1.17 times their covalent radii and 0.7 Å of both atoms' shortest: Si–S 2.0 per nm² at 2.17 Å, Si–Zn 2.0 per nm² at 2.38 Å, Si–Ba 2.0 per nm² at 3.24 Å", "structure": {"cell_A": [[3.932, 0.0, 0.0], [0.0, 12.838, 0.0], [0.0, 0.0, 44.8]], "symbols": "Ba Zn S O O Ba Zn S Ba Zn S O O Ba Zn S Ba Zn S O O Ba Zn S Ba Zn S O O Ba Zn S Ba Zn S O O Ba Zn S Ba Zn S O O Ba Zn S Si Ni Si Si Ni Si Si Ni Si Si Ni Si Si Ni Si Si Ni Si Si Ni Si Si Ni Si Si Ni Si Si Ni Si Si Ni Si Si Ni Si Si Ni Si Si Ni Si Si Ni Si Si Ni Si", "substrate_atoms": 48, "positions_from_the_learned_potential_A": [[3.93, 7.71, 7.13], [3.93, 11.32, 7.12], [1.96, 10.24, 6.54], [3.93, 12.43, 8.59], [1.96, 6.51, 8.27], [1.97, 11.47, 9.95], [1.96, 7.62, 9.89], [3.93, 8.87, 9.93], [0.0, 4.92, 9.89], [0.0, 1.18, 9.73], [1.97, 2.44, 9.76], [3.93, 0.07, 11.47], [1.96, 6.35, 11.37], [0.0, 7.79, 12.93], [3.93, 11.57, 12.93], [1.97, 10.35, 12.93], [1.97, 1.37, 12.93], [1.97, 5.16, 12.93], [0.0, 3.94, 12.93], [0.0, 0.0, 14.46], [1.97, 6.42, 14.46], [1.97, 11.47, 15.98], [1.97, 7.68, 15.98], [0.0, 8.9, 15.98], [3.93, 5.05, 15.98], [0.0, 1.26, 15.98], [1.97, 2.48, 15.98], [0.0, 0.0, 17.5], [1.97, 6.42, 17.5], [0.0, 7.79, 19.03], [3.93, 11.57, 19.03], [1.97, 10.35, 19.03], [1.97, 1.37, 19.03], [1.97, 5.16, 19.03], [0.0, 3.94, 19.03], [3.92, 12.82, 20.52], [1.97, 6.48, 20.51], [1.97, 11.39, 22.1], [1.97, 7.61, 22.24], [0.0, 8.85, 22.21], [3.93, 5.05, 22.05], [3.93, 1.25, 22.0], [1.96, 2.51, 21.96], [0.0, 0.06, 23.54], [1.96, 6.04, 23.43], [1.96, 1.27, 24.77], [1.96, 5.59, 25.21], [3.93, 3.83, 25.37], [3.92, 11.5, 38.26], [3.92, 0.83, 37.5], [1.95, 12.63, 36.78], [3.92, 0.8, 35.22], [1.96, 12.6, 34.42], [3.92, 11.56, 33.68], [1.95, 12.59, 32.12], [3.92, 11.58, 31.36], [3.92, 0.91, 30.56], [3.92, 11.57, 29.01], [3.92, 0.94, 28.25], [1.95, 12.66, 27.63], [1.95, 8.29, 38.26], [1.95, 10.45, 37.5], [3.92, 9.42, 36.78], [1.96, 10.43, 35.22], [3.92, 9.39, 34.42], [1.96, 8.35, 33.68], [3.92, 9.4, 32.11], [1.95, 8.35, 31.37], [1.95, 10.51, 30.6], [1.95, 8.33, 28.98], [1.95, 10.51, 28.32], [3.92, 9.48, 27.54], [3.92, 5.08, 38.26], [3.92, 7.25, 37.5], [1.95, 6.21, 36.78], [3.92, 7.22, 35.22], [1.96, 6.18, 34.42], [3.92, 5.14, 33.68], [1.95, 6.18, 32.12], [3.92, 5.15, 31.37], [3.92, 7.31, 30.59], [3.92, 5.15, 28.99], [3.92, 7.32, 28.33], [1.95, 6.23, 27.49], [1.95, 1.87, 38.26], [1.95, 4.04, 37.5], [3.92, 3.0, 36.78], [1.96, 4.01, 35.22], [3.92, 2.97, 34.42], [1.96, 1.94, 33.68], [3.92, 2.97, 32.11], [1.95, 1.92, 31.38], [1.95, 4.1, 30.65], [1.95, 1.92, 29.02], [1.95, 4.08, 28.44], [3.92, 3.16, 27.47]], "relaxed_positions_A": [[3.93, 7.71, 7.13], [3.93, 11.32, 7.12], [1.96, 10.24, 6.54], [3.93, 12.43, 8.59], [1.96, 6.51, 8.27], [1.97, 11.47, 9.95], [1.96, 7.62, 9.89], [3.93, 8.87, 9.93], [0.0, 4.92, 9.89], [0.0, 1.18, 9.73], [1.97, 2.44, 9.76], [3.93, 0.07, 11.47], [1.96, 6.35, 11.37], [0.0, 7.79, 12.93], [3.93, 11.57, 12.93], [1.97, 10.35, 12.93], [1.97, 1.37, 12.93], [1.97, 5.16, 12.93], [0.0, 3.94, 12.93], [0.0, 0.0, 14.46], [1.97, 6.42, 14.46], [1.97, 11.47, 15.98], [1.97, 7.68, 15.98], [0.0, 8.9, 15.98], [3.93, 5.05, 15.98], [0.0, 1.26, 15.98], [1.97, 2.48, 15.98], [0.0, 0.0, 17.5], [1.97, 6.42, 17.5], [0.0, 7.79, 19.03], [3.93, 11.57, 19.03], [1.97, 10.35, 19.03], [1.97, 1.37, 19.03], [1.97, 5.16, 19.03], [0.0, 3.94, 19.03], [3.93, 12.79, 20.55], [1.97, 6.47, 20.52], [1.97, 11.36, 22.06], [1.96, 7.61, 22.23], [-0.0, 8.84, 22.25], [3.93, 5.04, 22.04], [3.93, 1.24, 22.0], [1.96, 2.5, 21.99], [-0.0, 0.05, 23.56], [1.96, 6.03, 23.42], [1.96, 1.21, 24.75], [1.96, 5.62, 25.21], [3.92, 3.79, 25.4], [3.92, 11.43, 38.29], [3.92, 0.76, 37.53], [1.95, 12.56, 36.81], [3.92, 0.74, 35.24], [1.96, 12.53, 34.45], [3.92, 11.5, 33.71], [1.95, 12.58, 32.15], [3.92, 11.56, 31.37], [3.92, 0.91, 30.57], [3.92, 11.6, 29.02], [3.92, 0.97, 28.27], [1.95, 12.71, 27.7], [1.95, 8.22, 38.29], [1.95, 10.39, 37.53], [3.92, 9.35, 36.81], [1.96, 10.37, 35.24], [3.92, 9.32, 34.45], [1.96, 8.29, 33.71], [3.92, 9.38, 32.13], [1.95, 8.35, 31.38], [1.95, 10.51, 30.61], [1.96, 8.35, 28.98], [1.95, 10.56, 28.34], [3.92, 9.5, 27.61], [3.92, 5.01, 38.29], [3.92, 7.18, 37.53], [1.95, 6.14, 36.81], [3.92, 7.16, 35.24], [1.96, 6.11, 34.45], [3.92, 5.08, 33.71], [1.95, 6.18, 32.13], [3.92, 5.15, 31.39], [3.92, 7.32, 30.6], [3.92, 5.19, 28.97], [3.92, 7.37, 28.34], [1.96, 6.27, 27.5], [1.95, 1.8, 38.29], [1.95, 3.97, 37.53], [3.92, 2.94, 36.81], [1.96, 3.95, 35.24], [3.92, 2.91, 34.45], [1.96, 1.87, 33.71], [3.92, 2.96, 32.12], [1.95, 1.91, 31.4], [1.95, 4.09, 30.66], [1.95, 1.98, 29.01], [1.96, 4.14, 28.45], [3.92, 3.21, 27.48]], "largest_force_eV_per_A": 0.048}, "notes_on_the_results": {"warnings": ["BaZnOS's bare levels, and so the dipole, are those of its partly filled plane, and may be far from a real surface's. So may the line-up, where the crystals hardly bond."]}, "run_times": ["structure search with the learned potential PET-MAD and D3 (96 atoms): 198 s on 16 vCPUs (AMD EPYC).", "r²SCAN+rVV10 potentials and edges of a bulk crystal in our DFT code (8 atoms): 7 s on 16 vCPUs (Intel Xeon).", "HSE06 band edges of a bulk crystal in our DFT code (8 atoms): 10 s on 16 vCPUs (AMD EPYC).", "r²SCAN+rVV10 relaxation of a slab in our DFT code, 3 runs (48 to 96 atoms): 49 to 170 s each on 16 vCPUs (AMD EPYC).", "r²SCAN+rVV10 single point of a slab in our DFT code, 3 runs (48 to 96 atoms): 44 to 225 s each on 16 vCPUs (AMD EPYC, Intel Xeon)."]}